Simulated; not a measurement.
{"material": "amorphous Si₇₃Sc₂₇ oxide", "family": "silicate, aluminate and oxynitride glasses", "design": {"Al": 0, "Mg": 0, "Sr": 0, "La": 0, "Y": 0, "Sc": 27, "Ta": 0, "Ti": 0, "nitrogen": 0}, "nominal_atomic_percent": {"Si": 25.48, "Sc": 9.42, "O": 65.1}, "method": "One small cell of this glass, which a learned potential quenched from the melt. r²SCAN in the DFT code relaxed the atoms without spin, in a cell whose volume the potential had set, and HSE06 was run on the result. A gap lies between a cell's highest filled and lowest empty levels at Γ, so tail and defect states count. The formation energy is from the elements' crystals and O₂ and N₂ molecules, with no correction. The quench is many orders of magnitude faster than any real melt's, and the glass has no hydrogen or pores, so a deposited film may be denser or lighter. This composition may crystallise or unmix when it is really melted.", "check_against_measurements": "None of these values has been checked against measurements.", "atoms_in_the_cell": {"O": 54, "Sc": 8, "Si": 21}, "shows_crystalline_order": false, "formation_energy_ev_per_atom": -3.08, "r2scan_gap_ev": 4.493, "hse06_gap_ev": 5.86, "relaxation": {"converged": true, "steps": 6, "energy_change_ev": -0.115, "largest_force_left_ev_per_angstrom": 0.045}, "structure_from_the_learned_potential": {"cubic_cell_side_angstrom": 10.59, "positions_angstrom": {"O": [[5.762, 5.3, 7.587], [2.865, 3.657, 6.225], [5.836, 2.022, 2.434], [6.192, 6.966, 10.004], [8.122, 5.626, 5.766], [7.726, 4.959, 1.199], [2.916, 5.163, 3.045], [1.173, 9.821, 7.947], [2.55, 5.447, 0.357], [8.925, 9.819, 2.198], [9.402, 10.133, 4.942], [10.183, 5.282, 10.332], [0.961, 3.188, 3.829], [4.048, 3.548, 1.424], [4.46, 8.755, 0.584], [7.614, 3.886, 3.596], [2.697, 9.562, 2.332], [5.001, 8.194, 6.407], [1.836, 1.074, 5.371], [3.386, 6.23, 5.943], [1.3, 7.824, 9.806], [3.472, 8.737, 8.391], [7.553, 8.196, 5.421], [8.025, 3.016, 7.162], [9.288, 2.843, 9.566], [9.966, 5.143, 2.659], [6.002, 9.411, 8.37], [5.794, 6.279, 4.9], [3.171, 1.809, 3.35], [2.372, 10.116, 10.32], [8.172, 1.345, 3.527], [4.242, 0.212, 6.75], [1.441, 7.259, 2.567], [8.0, 9.58, 10.164], [7.332, 1.146, 8.945], [0.305, 0.77, 3.214], [6.794, 8.285, 1.544], [5.983, 2.435, 4.909], [1.71, 8.813, 4.704], [8.278, 6.685, 8.314], [4.067, 0.838, 1.086], [8.313, 9.844, 7.402], [9.224, 7.599, 0.726], [6.745, 3.656, 9.362], [5.227, 2.893, 7.291], [0.942, 5.551, 5.765], [4.806, 6.25, 1.488], [7.912, 6.51, 3.321], [1.392, 3.5, 9.641], [2.308, 5.476, 8.155], [10.042, 8.135, 6.372], [10.278, 4.535, 7.86], [4.093, 4.065, 9.41], [3.907, 7.837, 3.881]], "Sc": [[8.245, 6.067, 10.296], [6.406, 7.135, 8.027], [0.935, 9.927, 6.032], [6.751, 3.963, 6.07], [0.625, 6.806, 0.715], [3.966, 2.026, 5.896], [9.762, 6.115, 6.905], [1.062, 5.123, 3.728]], "Si": [[1.532, 1.717, 3.903], [10.436, 3.992, 9.345], [7.446, 10.163, 8.752], [5.385, 3.959, 8.476], [3.634, 5.118, 1.634], [6.919, 2.382, 3.563], [8.781, 9.061, 6.057], [8.242, 8.869, 1.046], [4.237, 2.087, 2.091], [7.371, 6.69, 4.797], [4.572, 9.431, 7.455], [2.404, 8.33, 3.356], [2.346, 5.138, 6.529], [2.007, 9.089, 9.1], [2.581, 4.612, 9.498], [8.365, 5.066, 2.652], [4.44, 7.157, 5.225], [9.355, 0.245, 3.409], [7.898, 2.646, 8.715], [5.523, 7.547, 0.797], [3.413, 9.953, 0.939]]}}, "structure_relaxed_by_dft": {"cubic_cell_side_angstrom": 10.59, "positions_angstrom": {"O": [[5.79, 5.242, 7.637], [2.88, 3.645, 6.243], [5.807, 2.014, 2.454], [6.201, 6.964, 10.01], [8.117, 5.637, 5.795], [7.692, 4.996, 1.2], [2.887, 5.145, 3.015], [1.239, 9.836, 7.886], [2.55, 5.449, 0.328], [8.905, 9.825, 2.218], [9.393, 10.15, 4.956], [10.172, 5.31, 10.328], [0.924, 3.188, 3.901], [4.094, 3.579, 1.387], [4.473, 8.773, 0.559], [7.614, 3.878, 3.58], [2.75, 9.603, 2.336], [5.001, 8.178, 6.427], [1.914, 1.078, 5.326], [3.407, 6.202, 5.949], [1.275, 7.833, 9.755], [3.499, 8.709, 8.424], [7.564, 8.208, 5.416], [8.027, 3.009, 7.209], [9.261, 2.874, 9.606], [9.959, 5.163, 2.656], [6.027, 9.376, 8.376], [5.801, 6.304, 4.915], [3.101, 1.843, 3.218], [2.358, 10.108, 10.31], [8.148, 1.348, 3.528], [4.262, 0.187, 6.769], [1.482, 7.3, 2.49], [8.001, 9.562, 10.175], [7.345, 1.119, 8.952], [0.29, 0.775, 3.242], [6.793, 8.276, 1.553], [5.993, 2.445, 4.931], [1.691, 8.802, 4.669], [8.269, 6.719, 8.317], [4.09, 0.86, 1.008], [8.331, 9.832, 7.412], [9.229, 7.612, 0.747], [6.697, 3.585, 9.419], [5.266, 2.843, 7.308], [0.955, 5.554, 5.766], [4.786, 6.28, 1.487], [7.897, 6.504, 3.335], [1.354, 3.499, 9.634], [2.286, 5.469, 8.152], [10.056, 8.144, 6.37], [10.242, 4.542, 7.868], [4.039, 3.988, 9.376], [3.896, 7.827, 3.882]], "Sc": [[8.252, 6.094, 10.307], [6.409, 7.102, 8.041], [0.966, 9.956, 5.979], [6.777, 3.933, 6.111], [0.63, 6.848, 0.697], [3.975, 2.01, 5.961], [9.785, 6.134, 6.917], [1.043, 5.101, 3.727]], "Si": [[1.535, 1.738, 3.885], [10.411, 4.011, 9.351], [7.46, 10.137, 8.758], [5.374, 3.91, 8.506], [3.622, 5.129, 1.619], [6.896, 2.389, 3.572], [8.793, 9.06, 6.062], [8.241, 8.869, 1.064], [4.231, 2.101, 2.034], [7.377, 6.697, 4.813], [4.595, 9.412, 7.474], [2.414, 8.349, 3.322], [2.344, 5.125, 6.536], [2.017, 9.096, 9.074], [2.552, 4.592, 9.487], [8.357, 5.073, 2.642], [4.437, 7.155, 5.236], [9.344, 0.26, 3.423], [7.88, 2.635, 8.764], [5.52, 7.56, 0.789], [3.426, 9.975, 0.915]]}}, "run_times": ["a learned potential's quench at 7 K/ps in LAMMPS, 4 melts to a run, 4 runs (401 atoms): 3,679 to 5,238 s each on 4 vCPUs (AMD EPYC).", "a learned potential's quench of 6 small cells in LAMMPS (80 atoms): 275 s on 4 vCPUs (AMD EPYC).", "r²SCAN relaxation, 6 runs (78 to 83 atoms): 38 to 68 s each on 16 vCPUs (AMD EPYC).", "r²SCAN single point, 6 runs (78 to 83 atoms): 6 to 8 s each on 16 vCPUs (AMD EPYC).", "HSE06 single point, 6 runs (78 to 83 atoms): 12 to 23 s each on 16 vCPUs (AMD EPYC, Intel Xeon)."]}